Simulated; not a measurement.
{"material": "Pm-3m HoTl(110) on Fd-3m Gd₂Ti₂O₇(110)", "family": "metals on semiconductors and insulators", "design": {"substrate": "Gd2Ti2O7", "film": "HoTl", "fit": 1}, "method": "One abrupt interface between two stoichiometric slabs in vacuum, at 0 K, with the film strained to the substrate. Indices are on the axes of each space group's standard setting. Each crystal was relaxed beforehand in r²SCAN+rVV10 in VASP. The learned potential PET-MAD ranked its faces and endings, and with D3 chose the arrangement, and but for magnetic metals and some other magnets set the film's thinning and inner displacements and each slab's far face, which DFT holds as they are. r²SCAN+rVV10 in our DFT code (PAW, 480 eV, dipole correction) relaxed up to 6 Å on each side of the interface, and the same atoms of each slab alone, for up to three pairs of endings. The values are those of the pair with the highest work of separation less the cost of its two cuts, which is the potential's less what the bare slabs gain in DFT. Band edges are those of the unstrained bulk crystals in HSE06, plus any spin–orbit shift from r²SCAN in VASP, lined up by the atoms' potentials in each slab's middle, and followed to the interface along any field there.", "check_against_measurements": {"summary": "The barriers were compared with published measurements on 249 pairs, whatever face was measured and with a pair's two barriers related by its measured gap, and were 0.45 eV off for electrons and 0.53 for holes (root mean square), with the largest misses on wide gaps. Their differences between two substrates under one metal beat predicting none, though for electrons only narrowly without the gaps of over 5 eV, but those between two metals on one substrate didn't: they were 0.44 eV off against 0.38, though 70% of those measured at 0.2 eV or more had the right sign. The works were compared with those of 62 pairs, mostly from liquid drops on ceramics or glass and then raised by 28% (the median by which the solid metals' calculated surface energies exceed their liquids' measured surface tensions), and were 0.76 J/m² too high on average, most of all on nitrides, SiC and diamond, and their differences were worse than predicting none (1.04 against 0.54 J/m²). The dipole is unchecked. Where two metals' barriers were calculated to differ by 0.65 eV or more, the measured difference was typically a third of that, so a ranking of metals is the calculation's, and may not hold in real contacts. The 25 electron barriers that were calculated at 0.6 eV or less, with 1.5 eV or more for holes, were 0.5 eV too low on average. About a fifth of the library was added after this comparison: most of its magnets, ordered alloys and semimetals, every crystal of over 24 atoms, and those with Pr, Nd or a noble gas. Eleven electron barriers with those metals, seven of them Cr's, were then 0.77 eV off, or 0.43 without Cr on BN, which was 2.2 eV too low. Three more were stopped unfinished.", "properties": {"electron barrier": {"bar": "missed, with an error in a change of substrate of 0.63 eV, against a bar of 0.40 and 1.31 for predicting no change", "least_change_taken_as_resolved": "0.65 eV"}, "hole barrier": {"bar": "missed, with an error in a change of substrate of 0.80 eV, against a bar of 0.40 and 1.71 for predicting no change", "least_change_taken_as_resolved": "0.8 eV"}}, "failed": {"a barrier's change between two metals on one substrate": "an error of 0.44 eV, against a bar of 0.40 and 0.38 for predicting no change", "work of separation": "an error in a change of 1.04 J/m², against a bar of 0.45 and 0.54 for predicting no change"}}, "known_limit": "Against measurements of liquid metals on crystals with a gap, this method's works of separation did worse than predicting no change. They are those of ideal, clean faces, and can be many times the measured ones, above all on diamond, SiC and nitrides. Where our DFT code holds a lanthanide's 4f shell in the core, it uses pslibrary's PAW files with an added f projector. That projector was set by agreement with VASP, so a repeat in VASP isn't wholly independent.", "warnings": ["The 4f electrons of Gd and Ho are held in the core, as for a trivalent atom, by pslibrary's PAW files with an added f projector that was set by agreement with VASP.", "Nothing tests how far the two crystals would react in time, or whether this interface could be grown. Other faces, endings or oxygen contents can give very different values."], "caution": "Some of these results are doubtful; see the notes after them.", "substrate": {"formula": "Gd2Ti2O7", "space_group": "Fd-3m", "lattice_lengths_A": [10.132, 10.132, 10.132], "face": "(110)", "cells_in_the_ending": 1, "outer_planes_before_relaxing": "O₂, GdTi at 0.3 Å, O₂ at 0.7 Å, Gd₂Ti₂O₆ at 2.1 Å (the cut goes through a plane of O₄, and leaves it partly filled, with O₂)", "on_the_relaxed_bare_face": "each element's outermost atom lies at a depth of 0.0 Å for O, 0.3 Å for Gd and 0.4 Å for Ti", "hse06_gap_eV": 4.49, "r2scan_rvv10_gap_without_spin_orbit_coupling_eV": 3.29, "spin_orbit_coupling_included": true, "bare_ionisation_energy_eV": 6.95, "bare_electron_affinity_eV": 2.46}, "film": {"formula": "HoTl", "space_group": "Pm-3m", "lattice_lengths_A": [3.731, 3.731, 3.731], "face": "(110)", "cells_in_the_ending": 1, "outer_planes_before_relaxing": "HoTl, HoTl at 2.6 Å", "on_the_relaxed_bare_face": "each element's outermost atom lies at a depth of 0.0 Å for Tl and 0.2 Å for Ho", "note": "The lattice lengths are the unstrained crystal's, and the bare levels the strained film's.", "bare_work_function_eV": 3.95}, "fit": "4 cells of HoTl(110) on 1 of Gd₂Ti₂O₇(110), with [001] along [1-10], in 72.6 Å² and 172 atoms; the film is strained by −4.0% and −4.0% in the plane and +4.2% along its normal", "values": {"electron_barrier_eV": 0.48, "hole_barrier_eV": 4.01, "work_of_separation_J_per_m2": 1.6, "shortest_distance_across_A": 2.13, "interface_dipole_eV": 1.01}, "standard_errors": {"electron_barrier_eV": 0.2, "hole_barrier_eV": 0.2, "interface_dipole_eV": 0.2}, "definitions": {"electron_barrier_eV": "The substrate's conduction edge less the Fermi level.", "hole_barrier_eV": "The Fermi level less the substrate's valence edge.", "work_of_separation_J_per_m2": "The energy to part the interface into two relaxed slabs, with the film still strained.", "shortest_distance_across_A": "The shortest distance between an atom of the substrate and one of the film.", "interface_dipole_eV": "How far joining raises the film's levels against the substrate's, from where a common vacuum level puts them.", "standard_errors": "Rough allowances for tied endings, a field in a slab, charge in r²SCAN's bands or a semimetal's gap on the k-mesh. They aren't statistical, and leave out the method's own error."}, "search": ["the learned potential PET-MAD, with D3's dispersion, relaxed 32 placings, and has a work of separation of 1.74 J/m² for this one", "Gd₂Ti₂O₇ ends, before relaxing and in one cell of its face, in O₂, GdTi at 0.3 Å, O₂ at 0.7 Å, Gd₂Ti₂O₆ at 2.1 Å (the cut goes through a plane of O₄, and leaves it partly filled, with O₂)", "HoTl ends, before relaxing and in one cell of its face, in HoTl, HoTl at 2.6 Å", "the potential has no spin, and was given Y in place of Gd and Y in place of Ho"], "other_endings": [], "bonding": "shortest distance across 2.13 Å (Ho–O, the film's atom first); contacts within 1.17 times their covalent radii and 0.7 Å of both atoms' shortest: Ho–O 5.5 per nm² at 2.13–2.19 Å, Tl–Ti 1.4 per nm² at 2.87 Å, Tl–Gd 1.4 per nm² at 3.09 Å", "structure": {"cell_A": [[7.165, 0.0, 0.0], [0.0, 10.132, 0.0], [0.0, 0.0, 50.4]], "symbols": "O O Gd Ti O O Gd Gd Ti Ti O O O O O O O O O O Gd Gd Ti Ti O O O O Gd Gd Ti Ti O O O O O O O O O O Gd Gd Ti Ti O O O O Gd Gd Ti Ti O O O O O O O O O O Gd Gd Ti Ti O O O O Gd Gd Ti Ti O O O O O O O O O O Gd Gd Ti Ti O O O O Gd Gd Ti Ti O O O O O O O O O O Gd Gd Ti Ti O O O O Gd Gd Ti Ti O O O O O O O O Gd Ti O O Ho Tl Ho Tl Ho Tl Ho Tl Ho Tl Ho Tl Ho Tl Ho Tl Ho Tl Ho Tl Ho Tl Ho Tl Ho Tl Ho Tl Ho Tl Ho Tl Ho Tl Ho Tl Ho Tl Ho Tl", "substrate_atoms": 132, "positions_from_the_learned_potential_A": [[2.02, 7.67, 7.59], [5.14, 7.67, 7.59], [7.16, 9.12, 7.91], [3.58, 8.65, 7.94], [5.0, 0.04, 8.12], [2.17, 0.04, 8.12], [5.36, 6.44, 9.56], [1.81, 6.44, 9.56], [5.28, 1.11, 9.62], [1.88, 1.1, 9.62], [7.16, 7.86, 9.59], [3.58, 5.24, 9.53], [3.58, 1.97, 9.53], [0.0, 0.84, 9.25], [3.58, 8.11, 9.65], [7.16, 4.92, 9.46], [5.14, 10.13, 11.05], [5.71, 2.63, 10.84], [1.45, 2.63, 10.84], [2.02, 10.12, 11.05], [3.58, 3.73, 11.03], [0.0, 8.75, 11.54], [3.58, 8.81, 11.51], [0.0, 3.93, 11.02], [2.13, 7.63, 11.69], [1.45, 5.11, 11.65], [5.72, 5.11, 11.65], [5.04, 7.63, 11.7], [1.73, 1.42, 13.11], [5.43, 1.41, 13.11], [1.81, 6.25, 13.13], [5.38, 6.26, 13.13], [3.58, 2.61, 13.04], [7.16, 0.07, 13.16], [7.16, 7.16, 13.14], [3.58, 5.59, 13.16], [7.16, 3.01, 13.1], [3.58, 9.74, 13.1], [1.46, 5.07, 14.56], [2.12, 7.6, 14.56], [5.04, 7.6, 14.56], [5.7, 5.07, 14.56], [0.0, 8.87, 14.89], [3.58, 3.8, 14.89], [0.0, 3.8, 14.89], [3.58, 8.87, 14.89], [5.7, 2.53, 15.22], [5.04, 0.0, 15.22], [2.12, 0.0, 15.22], [1.46, 2.53, 15.22], [5.37, 6.33, 16.68], [1.79, 6.33, 16.68], [5.37, 1.27, 16.68], [1.79, 1.27, 16.68], [0.0, 7.6, 16.68], [3.58, 5.07, 16.68], [3.58, 2.07, 16.68], [0.0, 0.47, 16.68], [3.58, 8.07, 16.68], [0.0, 4.6, 16.68], [5.04, 0.0, 18.14], [5.7, 2.53, 18.14], [1.46, 2.53, 18.14], [2.12, 0.0, 18.14], [3.58, 3.8, 18.47], [0.0, 8.87, 18.47], [3.58, 8.87, 18.47], [0.0, 3.8, 18.47], [2.12, 7.6, 18.8], [1.46, 5.07, 18.8], [5.7, 5.07, 18.8], [5.04, 7.6, 18.8], [1.79, 1.27, 20.26], [5.37, 1.27, 20.26], [1.79, 6.33, 20.26], [5.37, 6.33, 20.26], [3.58, 2.53, 20.26], [0.0, 0.0, 20.26], [0.0, 7.13, 20.26], [3.58, 5.53, 20.26], [0.0, 3.0, 20.26], [3.58, 9.66, 20.26], [1.46, 5.07, 21.72], [2.12, 7.6, 21.72], [5.04, 7.6, 21.72], [5.7, 5.07, 21.72], [0.0, 8.87, 22.05], [3.58, 3.8, 22.05], [0.0, 3.8, 22.05], [3.58, 8.87, 22.05], [5.7, 2.53, 22.38], [5.04, 0.0, 22.38], [2.12, 0.0, 22.38], [1.46, 2.53, 22.38], [5.34, 6.42, 23.71], [1.83, 6.43, 23.71], [5.4, 1.21, 23.76], [1.78, 1.22, 23.76], [7.16, 7.65, 23.91], [3.58, 5.12, 23.78], [3.58, 2.09, 23.82], [0.0, 0.51, 23.79], [3.58, 8.06, 23.88], [7.16, 4.68, 23.89], [5.06, 0.02, 25.29], [5.73, 2.55, 25.29], [1.44, 2.55, 25.29], [2.1, 0.02, 25.29], [3.59, 3.68, 25.4], [0.0, 8.8, 25.87], [3.58, 9.06, 25.83], [7.16, 3.73, 25.5], [2.13, 7.7, 26.16], [1.62, 5.05, 25.91], [5.54, 5.05, 25.91], [5.04, 7.7, 26.16], [1.79, 1.35, 27.3], [5.37, 1.34, 27.32], [1.74, 6.25, 27.24], [5.42, 6.25, 27.24], [3.58, 2.73, 27.31], [7.16, 0.17, 27.4], [0.0, 6.98, 27.43], [3.58, 5.92, 27.75], [7.16, 3.21, 27.41], [3.58, 10.0, 27.44], [1.45, 5.25, 29.05], [5.72, 5.24, 29.05], [3.58, 4.02, 29.02], [0.01, 3.8, 29.17], [5.51, 2.52, 29.37], [1.66, 2.51, 29.37], [1.79, 6.89, 42.74], [3.58, 4.36, 42.81], [1.79, 4.36, 39.9], [3.58, 6.89, 39.95], [1.8, 6.88, 37.14], [3.59, 4.35, 37.14], [1.79, 4.42, 34.61], [3.66, 6.87, 33.88], [1.75, 6.48, 30.91], [3.57, 4.21, 32.11], [1.79, 1.83, 42.74], [3.58, 9.43, 42.81], [1.79, 9.42, 39.9], [3.58, 1.82, 39.95], [1.8, 1.81, 37.14], [3.59, 9.41, 37.14], [1.81, 9.26, 34.31], [3.52, 1.73, 34.25], [1.78, 1.65, 31.32], [3.59, 9.11, 30.98], [5.37, 6.89, 42.74], [7.16, 4.36, 42.81], [5.37, 4.36, 39.9], [0.0, 6.89, 39.95], [5.38, 6.88, 37.14], [0.0, 4.35, 37.14], [5.38, 4.29, 34.6], [7.1, 6.87, 33.92], [5.42, 6.45, 30.91], [0.02, 4.16, 32.11], [5.37, 1.83, 42.74], [7.16, 9.43, 42.81], [5.37, 9.42, 39.9], [0.0, 1.82, 39.95], [5.38, 1.81, 37.14], [0.0, 9.41, 37.14], [5.36, 9.38, 34.32], [0.07, 1.72, 34.28], [5.39, 1.69, 31.34], [7.14, 9.07, 31.21]], "relaxed_positions_A": [[2.02, 7.67, 7.59], [5.14, 7.67, 7.59], [7.16, 9.12, 7.91], [3.58, 8.65, 7.94], [5.0, 0.04, 8.12], [2.17, 0.04, 8.12], [5.36, 6.44, 9.56], [1.81, 6.44, 9.56], [5.28, 1.11, 9.62], [1.88, 1.1, 9.62], [7.16, 7.86, 9.59], [3.58, 5.24, 9.53], [3.58, 1.97, 9.53], [0.0, 0.84, 9.25], [3.58, 8.11, 9.65], [7.16, 4.92, 9.46], [5.14, 10.13, 11.05], [5.71, 2.63, 10.84], [1.45, 2.63, 10.84], [2.02, 10.12, 11.05], [3.58, 3.73, 11.03], [0.0, 8.75, 11.54], [3.58, 8.81, 11.51], [0.0, 3.93, 11.02], [2.13, 7.63, 11.69], [1.45, 5.11, 11.65], [5.72, 5.11, 11.65], [5.04, 7.63, 11.7], [1.73, 1.42, 13.11], [5.43, 1.41, 13.11], [1.81, 6.25, 13.13], [5.38, 6.26, 13.13], [3.58, 2.61, 13.04], [7.16, 0.07, 13.16], [7.16, 7.16, 13.14], [3.58, 5.59, 13.16], [7.16, 3.01, 13.1], [3.58, 9.74, 13.1], [1.46, 5.07, 14.56], [2.12, 7.6, 14.56], [5.04, 7.6, 14.56], [5.7, 5.07, 14.56], [0.0, 8.87, 14.89], [3.58, 3.8, 14.89], [0.0, 3.8, 14.89], [3.58, 8.87, 14.89], [5.7, 2.53, 15.22], [5.04, 0.0, 15.22], [2.12, 0.0, 15.22], [1.46, 2.53, 15.22], [5.37, 6.33, 16.68], [1.79, 6.33, 16.68], [5.37, 1.27, 16.68], [1.79, 1.27, 16.68], [0.0, 7.6, 16.68], [3.58, 5.07, 16.68], [3.58, 2.07, 16.68], [0.0, 0.47, 16.68], [3.58, 8.07, 16.68], [0.0, 4.6, 16.68], [5.04, 0.0, 18.14], [5.7, 2.53, 18.14], [1.46, 2.53, 18.14], [2.12, 0.0, 18.14], [3.58, 3.8, 18.47], [0.0, 8.87, 18.47], [3.58, 8.87, 18.47], [0.0, 3.8, 18.47], [2.12, 7.6, 18.8], [1.46, 5.07, 18.8], [5.7, 5.07, 18.8], [5.04, 7.6, 18.8], [1.79, 1.27, 20.26], [5.37, 1.27, 20.26], [1.79, 6.33, 20.26], [5.37, 6.33, 20.26], [3.58, 2.53, 20.26], [0.0, 0.0, 20.26], [0.0, 7.13, 20.26], [3.58, 5.53, 20.26], [0.0, 3.0, 20.26], [3.58, 9.66, 20.26], [1.46, 5.07, 21.72], [2.12, 7.6, 21.72], [5.04, 7.6, 21.72], [5.7, 5.07, 21.72], [0.0, 8.87, 22.05], [3.58, 3.8, 22.05], [0.0, 3.8, 22.05], [3.58, 8.87, 22.05], [5.7, 2.53, 22.38], [5.04, 0.0, 22.38], [2.12, 0.0, 22.38], [1.46, 2.53, 22.38], [5.35, 6.41, 23.78], [1.82, 6.42, 23.78], [5.38, 1.22, 23.81], [1.78, 1.22, 23.81], [7.16, 7.67, 23.93], [3.58, 5.12, 23.8], [3.58, 2.08, 23.84], [-0.0, 0.56, 23.78], [3.58, 8.07, 23.86], [7.16, 4.61, 23.83], [5.08, -0.02, 25.29], [5.7, 2.52, 25.31], [1.47, 2.52, 25.31], [2.09, -0.02, 25.29], [3.58, 3.75, 25.52], [-0.0, 8.77, 25.93], [3.58, 9.03, 25.85], [7.16, 3.7, 25.55], [2.16, 7.66, 26.17], [1.5, 5.07, 25.86], [5.66, 5.07, 25.86], [5.01, 7.66, 26.17], [1.79, 1.33, 27.35], [5.38, 1.33, 27.35], [1.74, 6.2, 27.25], [5.43, 6.2, 27.25], [3.58, 2.69, 27.4], [7.16, 0.12, 27.5], [0.0, 6.95, 27.4], [3.58, 5.55, 27.37], [7.16, 3.23, 27.41], [3.58, 9.96, 27.43], [1.55, 5.37, 29.07], [5.62, 5.36, 29.07], [3.58, 4.04, 29.09], [-0.0, 3.71, 29.29], [5.55, 2.55, 29.43], [1.61, 2.55, 29.42], [1.79, 6.91, 42.79], [3.58, 4.37, 42.86], [1.79, 4.37, 39.95], [3.59, 6.9, 40.0], [1.8, 6.89, 37.19], [3.59, 4.36, 37.19], [1.78, 4.43, 34.64], [3.66, 6.89, 34.04], [1.73, 6.52, 30.92], [3.57, 4.2, 32.18], [1.79, 1.84, 42.79], [3.58, 9.44, 42.86], [1.79, 9.44, 39.95], [3.59, 1.84, 40.0], [1.8, 1.83, 37.19], [3.59, 9.43, 37.19], [1.82, 9.29, 34.32], [3.52, 1.75, 34.3], [1.77, 1.66, 31.35], [3.59, 9.13, 31.12], [5.37, 6.91, 42.79], [7.16, 4.37, 42.86], [5.38, 4.37, 39.95], [0.01, 6.9, 40.0], [5.38, 6.89, 37.19], [0.01, 4.36, 37.19], [5.39, 4.31, 34.64], [7.1, 6.89, 34.05], [5.43, 6.5, 30.93], [0.01, 4.18, 32.12], [5.37, 1.84, 42.79], [7.16, 9.44, 42.86], [5.38, 9.44, 39.95], [0.01, 1.84, 40.0], [5.38, 1.83, 37.19], [0.01, 9.43, 37.19], [5.35, 9.42, 34.33], [0.06, 1.75, 34.38], [5.39, 1.67, 31.36], [7.15, 9.11, 31.47]], "largest_force_eV_per_A": 0.025}, "notes_on_the_results": {"warnings": ["Gd₂Ti₂O₇'s bare levels, and so the dipole, are those of its partly filled plane, and may be far from a real surface's. So may the line-up, where the crystals hardly bond.", "The Fermi level has reached r²SCAN's own conduction band, whose carriers hold it back, so the barriers are less sure. The edges are read just behind the relaxed atoms."]}, "run_times": ["structure search with the learned potential PET-MAD and D3 (172 atoms): 533 s on 16 vCPUs (AMD EPYC).", "r²SCAN+rVV10 potentials and edges of a bulk crystal in our DFT code (22 atoms): 9 s on 16 vCPUs (AMD EPYC).", "HSE06 band edges of a bulk crystal in our DFT code (22 atoms): 91 s on 60 vCPUs (AMD EPYC).", "r²SCAN+rVV10 relaxation of a slab in our DFT code, 3 runs (132 to 172 atoms): 854 to 7,501 s each on 16 vCPUs (Intel Xeon).", "r²SCAN+rVV10 single point of a slab in our DFT code (172 atoms): 2,176 s on 60 vCPUs (Intel Xeon).", "r²SCAN+rVV10 single point of a slab in our DFT code (132 atoms): 787 s on 16 vCPUs (AMD EPYC).", "r²SCAN+rVV10 relaxation of a slab in our DFT code (40 atoms): 83 s on 16 vCPUs (Intel Xeon).", "r²SCAN+rVV10 single point of a slab in our DFT code (40 atoms): 95 s on 16 vCPUs (Intel Xeon)."]}